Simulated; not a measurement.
{"formula": "RaPbTeO6", "space_group": "P312", "property": "effective masses", "method": {"name": "r²SCAN without spin–orbit coupling or phonons, as the bare bands' conductivity masses, averaged over each edge's carriers at 300 K", "program": "The DFT code and BoltzTraP2 26.3.1"}, "notes": ["A carrier's mass is the harmonic mean over directions.", "The distance to the next band is the least at one k-point, among the states within 0.1 eV of the edge.", "Spin–orbit coupling on its heavy atoms can change the masses markedly.", "Coordinates of k are in the reciprocal axes of the conventional cell.", "The remaining notes are on the crystal's structure and ground state.", "Nearly all the compounds of Ra from which the hull is built are copies of like elements' compounds, so a missing competing phase is likelier than usual.", "The gap in r²SCAN is typically 20 to 30% too narrow, by our tests."], "caution": "Some of these results are doubtful; see the notes after them.", "values": {"electron_mass_mₑ": 0.45, "electron_masses_by_direction_mₑ": {"in the ab plane": 0.4, "along c": 0.6}, "electron_density_of_states_mass_mₑ": 0.44, "effective_density_of_conduction_states_at_300_K_per_cm3": 7.4e+18, "conduction_bottom_at": "Γ", "distance_to_the_next_conduction_band_eV": 2.68, "hole_mass_mₑ": 5.8, "hole_masses_by_direction_mₑ": {"in the ab plane": 6.6, "along c": 4.6}, "hole_density_of_states_mass_mₑ": 16, "effective_density_of_valence_states_at_300_K_per_cm3": 1.6e+21, "valence_top_at": "near k = (0.12, 0.13, 0.1)", "distance_to_the_next_valence_band_eV": 0.0}, "structure": {"cell": {"a": 5.515, "c": 5.913}, "sites": [["Ra", "1a", 0, 0, 0], ["Pb", "1d", "1/3", "2/3", 0.5], ["Te", "1f", "2/3", "1/3", 0.5], ["O", "6l", 0.3988, 0.0317, 0.6919]], "relaxed_in": "r²SCAN", "starting_structure": "a guess, made by putting other elements into another crystal's structure, with its cell estimated from like compounds, by learned potentials and a fit to DFT's volumes"}, "ground_state": {"method": "r²SCAN", "program": "dft", "energy_above_hull_meV_per_atom": 0, "magnetic_order": "none"}, "notes_on_the_results": {"on_the_method": {"known_error": "We have no test on bands as narrow as its holes', whose masses depend strongly on the functional, and whose real carriers often hop as small polarons, while in our tests the electrons' masses of 12 semiconductors were 8% off HSE06's."}}, "run_times": {"this_property": ["r²SCAN single point with band energies, 3 runs (9 atoms, 4×4×4 k-mesh): from 7 s (bands at 1 k-point) to 25 s (bands at 86 k-points) on 4 vCPUs (Intel Xeon), summing to 55 s.", "r²SCAN single point with band energies, 3 runs (9 atoms, 4×4×4 k-mesh): from 26 s (bands at 320 k-points) to 30 s (bands at 276 k-points) on 16 vCPUs (Intel Xeon), summing to 82 s.", "BoltzTraP2, band interpolation and Boltzmann transport (9 atoms, 4 bands, 381 irreducible k-points): 5 s on 4 vCPUs (AMD EPYC).", "Together these used 26 vCPU-minutes."]}}